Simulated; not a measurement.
{"formula": "BaPtZnSn2", "space_group": "P4/nmm", "property": "plasma frequency and Fermi velocity", "method": {"name": "r²SCAN", "program": "The DFT code and BoltzTraP2 26.3.1", "known_error": "In our tests on 28 metals, its plasma frequencies missed the measured ones by 13% in the median and were mostly too high, most of all in the magnets Fe and FeSn, at 1.7 and 2.6 times the measured."}, "notes": ["BoltzTraP2 interpolated the bands from 544 irreducible k-points. The sums over the Fermi surface are at 300 K, without spin–orbit coupling. The plasma frequency is Drude's, unscreened. All electrons are taken to have one mean free path λ, which isn't calculated. Correlations that make electrons heavier are left out."], "structure": {"origin_choice": 2, "cell": {"a": 4.729, "c": 11.114}, "sites": [["Ba", "2c", 0.25, 0.25, 0.2479], ["Pt", "2c", 0.25, 0.25, 0.6196], ["Zn", "2a", 0.75, 0.25, 0], ["Sn", "2b", 0.75, 0.25, 0.5], ["Sn", "2c", 0.25, 0.25, 0.8629]], "relaxed_in": "r²SCAN", "starting_structure": "a guess, made by putting other elements into another crystal's structure, and relaxing or resizing it with learned potentials"}, "values": {"plasma_frequency_eV": 4.61, "rms_fermi_velocity_1e5_m_per_s": 7.42, "resistivity_times_mean_free_path_1e-16_ohm_m2": 17.6, "lowest_plasma_frequency_eV": 3.35, "highest_plasma_frequency_eV": 5.13, "resistivity_times_mean_free_path_along_best_axis_1e-16_ohm_m2": 14.1, "resistivity_times_mean_free_path_along_worst_axis_1e-16_ohm_m2": 34.5}, "ground_state": {"method": "r²SCAN", "program": "dft", "energy_above_hull_meV_per_atom": 0, "magnetic_order": "none"}, "notes_on_the_results": {"notes": ["The plasma frequency is 5.13 eV in the ab plane and 3.35 along c, with a root mean square of 4.61. On their own k-mesh, these sums have 0.37 states per eV and atom at the Fermi level.", "The resistivity times λ is 14.1 × 10⁻¹⁶ Ω m² in the ab plane and 34.5 along c, with a harmonic mean of 17.6."]}, "run_times": {"this_property": ["r²SCAN single point with band energies (10 atoms, 196 k-points, bands at 40 k-points): 21 s on 4 vCPUs (AMD EPYC).", "r²SCAN single point with band energies, 6 runs (10 atoms, 196 k-points): from 12 s (bands at 216 k-points) to 26 s (bands at 544 k-points) on 16 vCPUs (AMD EPYC), summing to 2.0 min.", "BoltzTraP2, band interpolation and Boltzmann transport, 4 runs (10 atoms, 5 bands): from 7 s (40 irreducible k-points) to 10 s (544 irreducible k-points) on 4 vCPUs (AMD EPYC), summing to 33 s.", "Together these used 35 vCPU-minutes."]}}